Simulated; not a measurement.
{"reaction": "Rh(acac)3 + OH → Rh(CH3C(O)CHC(CH2)O)(acac)2 + H2O", "what": "Abstraction in the gas: OH takes H from C.", "abbreviations": {"acac": "acetylacetonate, C5H7O2"}, "about": "One reaction of two uncharged molecules in the gas. The first is a precursor for atomic layer or chemical vapour deposition, a fragment of one or the product of its earlier exchanges, and the other a co-reactant, etchant, by-product or radical that it may meet. Such reactions run where doses overlap, and are only analogues of those on a surface. The reaction was listed by rule, so the same pair may react faster in another way, and its molecules may never have been made. Each is taken as a monomer, though some, such as BH3 and many of Al's, dimerise. Formulas show which atoms are joined, and no multiple bonds.", "method": {"program": "PySCF 2.15.1, in Gaussian basis sets with density fitting. Elements beyond Kr have scalar-relativistic core potentials, and lighter ones no relativity.", "search": "The learned potential OrbMol-v2 searched each molecule's shapes, conformers and spins. It sought the path from random guesses with the bonds half made, and by drawing the free molecules together, and followed each saddle down on both sides. Isomers of one complex are taken to interconvert freely.", "structures": "The lowest few forms of each molecule and the lowest path's saddles were relaxed in ωB97X-D3(BJ), in def2-TZVP with def2-SVP on C and H. So were that path's intermediates, and the reactants' complex and the deepest one where the potential binds them by over 34 kJ/mol, in one whole spin. That functional also gave the harmonic vibrations (by finite differences), the dipoles, the Mayer bond orders and the Hirshfeld charges, whose free atoms are spherical, spin-restricted Hartree–Fock ones.", "energies": "Single points on those structures in def2-TZVPD, with no counterpoise correction. ωB97M-V is the main method, and each molecule has the spin that is lowest in it. Open shells are unrestricted, and so is a singlet saddle, pair's complex or molecule with a partly filled d shell, where ωB97X-D3(BJ) finds that lower. Those states were tested for stability only in that functional, from which the others start. The d⁰ molecules of Cr, Ru and Os were tested too, unless a doubt says otherwise, but are taken as open shells only where all four functionals prefer that by 8 kJ/mol or more, since exact exchange favours it. Other singlet molecules are restricted and untested. r²SCAN has no exact exchange, and usually puts barriers too low. Spin–orbit coupling is left out, but for the levels of free O, OH and halogen atoms, which are from separate first-order PBE0 runs in our DFT code.", "thermal_terms": "Ideal gases at 1 bar, of rigid rotors with unscaled harmonic vibrations, each in one conformer. The entropy of modes under about 100 cm⁻¹ is damped by Grimme's formula. All the methods share these terms.", "rates": "Transition-state theory from the free reactants over each saddle, with Eckart's tunnelling. That is in series with their meeting, as hard spheres 5 Å across, and with the products' parting, by detailed balance with such a meeting (or for a single product, with its falling apart at kT/h). They're forward rates, in the limit of high pressure, with any complex in a steady state. An error of 10 kJ/mol changes one eightfold at 300 °C. The shared entropies' error can be tenfold too, and isn't in the spread."}, "known_errors": ["Against measurements on small molecules, ωB97M-V missed three of our five marks. Its reaction enthalpies are off by 7 kJ/mol on average (8%) in 27 cases with no transition metal, which passed, and by 20 (24%) in 14 with one, which missed. Its 16 rates of abstraction are off threefold on average, which passed. Its 12 other rates are off twentyfold, and their changes between like cases by 106%, which missed. The worst are its only two of transition metals: Ti(NMe2)4 with NH3 is ten million times too slow, for no known reason, and Fe(CO)4 with H2, which changes spin, 20,000 times too fast. Its 20 activation energies are off by 7 kJ/mol (42%), which missed. In that order CCSD(T), which lacks that Ti case, is off by 6%, 16%, elevenfold, eightfold and 21%. Four more cases have no calculated rate. Nearly all the rates are of silanes and germanes, and none is of Mo, W, Ru, Rh or Ir, nor of an exchange between centres, a silylation, an addition to an oxo or a transfer of O.", "In 47 random cases with a rate, most of them small, a separate search from other random starts gave one over ten times higher in 1 (2%), by 300,000 times, and over ten times lower in 2.", "DFT refines only the potential's lowest saddle for a stage, unless that fails. "], "molecules": {"Rh(acac)3": {"spin": "singlet", "reacting_bonds": ["C–H 1.10 Å, order 0.96"], "charges_e": ["Rh +0.56", "C -0.11"], "dipole_D": 0.01, "symmetry_number": 6}, "OH": {"spin": "doublet", "dipole_D": 1.75, "symmetry_number": 1}, "Rh(CH3C(O)CHC(CH2)O)(acac)2": {"spin": "doublet", "charges_e": ["Rh +0.56"], "dipole_D": 0.38, "symmetry_number": 1}, "H2O": {"spin": "singlet", "reacting_bonds": ["O–H 0.96 Å, order 1.00"], "dipole_D": 2.05, "symmetry_number": 2}}, "reaction_enthalpy_at_298_K_kJ_mol": {"ωB97M-V": -92.5, "PW6B95-D3(BJ)": -97.3, "PBE0-D3(BJ)": -97.4, "r²SCAN-D4": -107.2, "range": "14.7 kJ/mol, 15% of their mean size", "signs": "agree"}, "of_which_zero_point_kJ_mol": -1.4, "reaction_entropy_at_298_K_J_mol_K": 16.8, "ωB97M-V_reaction_free_energy_at_1_bar_kJ_mol": {"100 °C": -99.1, "200 °C": -101.3, "300 °C": -103.6, "400 °C": -106.0}, "paths": [{"whole_spin": "doublet", "tries": 224, "path": "The lowest found. A lower one may exist.", "stages": [{"saddle_between": "the reactants' complex and the products' complex, by descents on the potential, whose saddle is like this one", "imaginary_mode_cm-1": "1311i", "enthalpy_over_the_free_reactants_at_298_K_kJ_mol": {"ωB97M-V": -9.2, "PW6B95-D3(BJ)": -18.1, "PBE0-D3(BJ)": -23.8, "r²SCAN-D4": -38.9, "range": "29.7 kJ/mol, 132% of their mean size", "signs": "agree"}, "of_which_zero_point_kJ_mol": -3.7, "entropy_at_298_K_J_mol_K": -141.1, "parting": ["C–H 1.23 Å, order 0.66"], "forming": ["O–H 1.32 Å, order 0.37"], "charge_on_the_first_reactants_atoms_e": 0.12, "spin_on_them": 0.37, "structure_Å": "Rh 0.00 0.00 0.00; C 0.82 -0.26 -4.08; H 1.35 0.31 -4.84; H 0.89 -1.35 -4.20; H -0.37 -0.03 -4.25; C 1.00 0.19 -2.67; O 0.56 -0.63 -1.80; C 1.53 1.47 -2.43; H 1.93 2.01 -3.28; C 1.57 2.12 -1.18; C 2.28 3.45 -1.06; H 1.59 4.18 -0.61; H 2.65 3.81 -2.02; H 3.12 3.33 -0.36; O 1.04 1.70 -0.10; C -1.89 1.64 3.44; H -2.79 2.26 3.56; H -1.02 2.18 3.84; H -2.00 0.71 4.02; C -1.62 1.29 1.99; O -0.61 0.56 1.82; C -2.49 1.79 1.00; H -3.32 2.41 1.34; C -2.41 1.56 -0.38; C -3.46 2.13 -1.30; H -2.96 2.65 -2.14; H -4.14 2.82 -0.78; H -4.04 1.30 -1.73; O -1.51 0.88 -0.98; C -1.76 -3.82 0.62; H -2.06 -4.02 -0.42; H -1.39 -4.75 1.07; H -2.66 -3.49 1.16; C -0.74 -2.71 0.63; O -1.15 -1.62 0.14; C 0.54 -2.96 1.16; H 0.73 -3.96 1.55; C 1.60 -2.04 1.24; C 2.91 -2.48 1.85; H 2.90 -3.53 2.18; H 3.14 -1.83 2.71; H 3.72 -2.34 1.11; O 1.59 -0.84 0.85; O -1.63 0.30 -4.03; H -1.60 0.34 -3.05"}], "lowest_complexes_found": [{"what": "the products' complex", "enthalpy_over_the_free_reactants_at_298_K_kJ_mol": {"ωB97M-V": -123.5, "PW6B95-D3(BJ)": -125.5, "PBE0-D3(BJ)": -127.8, "r²SCAN-D4": -137.5, "range": "14.0 kJ/mol, 11% of their mean size", "signs": "agree"}, "entropy_at_298_K_J_mol_K": -119.6, "parting": ["C–H 3.95 Å, order 0.00"], "forming": ["O–H 0.97 Å, order 0.99"], "charge_on_the_first_reactants_atoms_e": 0.22, "spin_on_them": 1.0}, {"what": "the reactants' complex", "enthalpy_over_the_free_reactants_at_298_K_kJ_mol": {"ωB97M-V": -40.4, "PW6B95-D3(BJ)": -45.0, "PBE0-D3(BJ)": -45.2, "r²SCAN-D4": -57.0, "range": "16.6 kJ/mol, 35% of their mean size", "signs": "agree"}, "entropy_at_298_K_J_mol_K": -122.0, "parting": ["C–H 1.10 Å, order 0.94"], "forming": ["O–H 3.00 Å, order 0.00"], "other_bonds_between_the_two": ["C–O 2.34 Å, order 0.22"], "charge_on_the_first_reactants_atoms_e": 0.17, "spin_on_them": 0.22}]}], "rates": {"°C": [100, 200, 300, 400], "log10_rate_constant_cm3_per_molecule_and_s": {"ωB97M-V": [-12.5, -12.6, -12.6, -12.6], "PW6B95-D3(BJ)": [-11.3, -11.6, -11.8, -11.9], "PBE0-D3(BJ)": [-10.5, -11.0, -11.3, -11.4], "r²SCAN-D4": [-9.3, -9.6, -10.0, -10.3], "range": [3.2, 3.0, 2.6, 2.3]}, "ωB97M-V_log10_chance_per_collision": [-3.2, -3.4, -3.4, -3.4], "ωB97M-V_limited_at_300_°C_by": "a saddle", "ωB97M-V_tunnelling_factor_at_the_highest_saddle": [1.0, 1.0, 1.0, 1.0]}, "doubts": ["Some of these results are doubtful; see the notes after them."], "notes_on_the_results": {"doubts": ["Its highest saddle lies below the free reactants in electronic energy, where transition-state theory overstates the rate. No barrier was sought on the way into the complex before it."]}, "run_times": ["search over shapes, conformers and spins, with the learned potential OrbMol-v2, 2 runs (42 to 43 atoms): 228 to 277 s each on 16 vCPUs (AMD EPYC).", "ωB97X-D3(BJ) relaxations and vibrations, and single points in four functionals, in PySCF, 2 runs (42 to 43 atoms): 12,859 to 18,379 s each on 32 vCPUs (AMD EPYC).", "search over shapes, conformers and spins, with the learned potential OrbMol-v2, 2 runs (2 to 3 atoms): 9 to 13 s each on 4 vCPUs (Intel Xeon).", "ωB97X-D3(BJ) relaxations and vibrations, and single points in four functionals, in PySCF, 2 runs (2 to 3 atoms): 7 to 18 s each on 4 vCPUs (AMD EPYC).", "search for a reaction's path, with the learned potential OrbMol-v2 (45 atoms): 2,501 s on 16 vCPUs (AMD EPYC).", "ωB97X-D3(BJ) saddle search and vibrations, and single points in four functionals, in PySCF (45 atoms): 28,530 s on 32 vCPUs (AMD EPYC).", "ωB97X-D3(BJ) relaxation of a complex, its vibrations, and single points in four functionals, in PySCF, 2 runs (45 atoms): 22,118 to 27,975 s each on 32 vCPUs (AMD EPYC).", "search for a reaction's path, with the learned potential OrbMol-v2 (45 atoms): 985 s on 32 vCPUs (Intel Xeon)."]}